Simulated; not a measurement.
{"material": "amorphous Si₇₅Al₁₆La₉ oxide", "family": "silicate, aluminate and oxynitride glasses", "design": {"Al": 16, "Mg": 0, "Sr": 0, "La": 9, "Y": 0, "Sc": 0, "Ta": 0, "Ti": 0, "nitrogen": 0}, "nominal_atomic_percent": {"Si": 26.09, "Al": 5.57, "La": 3.13, "O": 65.22}, "method": "One small cell of this glass, which a learned potential quenched from the melt. r²SCAN in the DFT code relaxed the atoms without spin, in a cell whose volume the potential had set, and HSE06 was run on the result. A gap lies between a cell's highest filled and lowest empty levels at Γ, so tail and defect states count. The formation energy is from the elements' crystals and O₂ and N₂ molecules, with no correction. The quench is many orders of magnitude faster than any real melt's, and the glass has no hydrogen or pores, so a deposited film may be denser or lighter. This composition may crystallise or unmix when it is really melted.", "check_against_measurements": "None of these values has been checked against measurements.", "atoms_in_the_cell": {"Al": 4, "La": 2, "O": 51, "Si": 21}, "shows_crystalline_order": false, "formation_energy_ev_per_atom": -3.01, "r2scan_gap_ev": 4.497, "hse06_gap_ev": 6.016, "relaxation": {"converged": true, "steps": 11, "energy_change_ev": -0.118, "largest_force_left_ev_per_angstrom": 0.048}, "structure_from_the_learned_potential": {"cubic_cell_side_angstrom": 10.489, "positions_angstrom": {"Al": [[3.009, 9.529, 0.961], [4.592, 5.926, 2.438], [5.32, 9.911, 6.665], [5.517, 7.711, 0.696]], "La": [[7.937, 3.762, 5.124], [7.556, 6.892, 6.976]], "O": [[8.578, 10.328, 2.116], [4.248, 6.366, 0.693], [1.839, 2.941, 3.331], [5.002, 0.999, 6.028], [6.244, 6.706, 2.075], [5.072, 4.878, 9.26], [0.686, 3.33, 0.931], [4.432, 3.002, 7.63], [1.467, 5.323, 7.165], [8.407, 1.96, 0.47], [8.835, 6.601, 2.271], [4.618, 9.087, 1.111], [6.916, 9.304, 7.418], [2.452, 1.612, 6.58], [8.399, 0.13, 4.793], [2.509, 4.602, 10.157], [0.89, 1.428, 8.675], [6.367, 8.02, 9.708], [5.004, 8.637, 5.548], [0.088, 0.544, 0.568], [10.275, 4.588, 3.103], [0.757, 7.067, 3.296], [5.901, 1.881, 1.086], [4.741, 9.82, 8.356], [9.508, 8.745, 6.409], [3.151, 6.675, 8.795], [9.898, 1.998, 2.712], [6.627, 2.755, 9.154], [3.999, 4.363, 2.667], [4.179, 1.783, 2.967], [6.618, 4.463, 7.075], [3.809, 3.238, 5.093], [0.007, 4.505, 9.11], [7.419, 5.95, 4.456], [3.364, 6.755, 6.221], [7.535, 8.445, 3.64], [9.272, 5.161, 6.658], [4.133, 6.931, 3.706], [6.26, 0.243, 3.207], [2.264, 10.109, 10.05], [0.182, 3.08, 6.815], [9.21, 7.239, 8.406], [2.453, 8.638, 4.687], [1.894, 9.168, 2.173], [6.658, 2.835, 3.521], [1.247, 7.891, 7.485], [0.074, 0.616, 6.234], [10.371, 9.568, 8.896], [0.496, 5.899, 0.89], [0.111, 9.487, 4.106], [6.905, 0.17, 9.786]], "Si": [[0.905, 4.608, 10.453], [7.508, 6.909, 3.151], [3.453, 3.124, 3.512], [0.058, 4.582, 7.465], [10.354, 6.082, 2.385], [2.297, 6.68, 7.402], [3.95, 2.172, 6.32], [9.791, 9.994, 5.39], [0.808, 0.151, 9.676], [6.217, 9.458, 8.932], [0.939, 1.672, 7.087], [0.482, 3.204, 2.531], [10.22, 8.345, 7.879], [5.791, 1.727, 2.714], [3.739, 5.581, 9.814], [3.782, 7.761, 5.011], [6.923, 1.695, 10.344], [5.722, 3.766, 8.242], [9.362, 1.079, 1.443], [7.678, 10.036, 3.433], [1.329, 8.59, 3.538]]}}, "structure_relaxed_by_dft": {"cubic_cell_side_angstrom": 10.489, "positions_angstrom": {"Al": [[3.042, 9.574, 0.964], [4.558, 5.914, 2.449], [5.316, 9.915, 6.659], [5.509, 7.7, 0.675]], "La": [[7.781, 3.747, 5.156], [7.622, 6.856, 7.151]], "O": [[8.567, 10.362, 2.131], [4.21, 6.379, 0.706], [1.845, 2.902, 3.337], [5.094, 1.052, 6.072], [6.223, 6.688, 2.067], [5.072, 4.852, 9.32], [0.716, 3.335, 0.928], [4.359, 3.027, 7.649], [1.435, 5.439, 7.191], [8.369, 1.939, 0.451], [8.811, 6.561, 2.264], [4.645, 9.099, 1.071], [6.89, 9.223, 7.411], [2.496, 1.515, 6.562], [8.373, 0.077, 4.82], [2.487, 4.62, 10.125], [0.905, 1.448, 8.663], [6.34, 7.964, 9.661], [4.96, 8.716, 5.481], [0.095, 0.578, 0.584], [10.345, 4.619, 3.082], [0.747, 7.123, 3.202], [5.87, 1.779, 1.092], [4.729, 9.823, 8.338], [9.587, 8.774, 6.437], [3.22, 6.699, 8.788], [9.876, 2.048, 2.688], [6.543, 2.672, 9.156], [4.004, 4.333, 2.677], [4.158, 1.732, 2.977], [6.575, 4.44, 7.145], [3.826, 3.217, 5.096], [0.0, 4.463, 9.094], [7.36, 5.936, 4.45], [3.412, 6.783, 6.222], [7.531, 8.422, 3.596], [9.25, 5.102, 6.678], [4.083, 6.961, 3.674], [6.237, 0.195, 3.236], [2.288, 10.162, 10.061], [0.331, 3.134, 6.782], [9.375, 7.223, 8.422], [2.389, 8.622, 4.717], [1.933, 9.239, 2.188], [6.628, 2.78, 3.504], [1.368, 8.018, 7.521], [0.054, 0.683, 6.207], [10.374, 9.603, 8.928], [0.469, 5.902, 0.841], [0.089, 9.519, 4.076], [6.893, 0.105, 9.779]], "Si": [[0.892, 4.6, 10.43], [7.491, 6.877, 3.146], [3.454, 3.088, 3.522], [0.081, 4.6, 7.456], [10.353, 6.093, 2.343], [2.347, 6.745, 7.413], [3.965, 2.161, 6.335], [9.802, 10.01, 5.396], [0.826, 0.191, 9.687], [6.183, 9.422, 8.908], [0.984, 1.686, 7.07], [0.501, 3.218, 2.526], [10.32, 8.386, 7.886], [5.765, 1.664, 2.715], [3.73, 5.586, 9.824], [3.757, 7.791, 4.99], [6.888, 1.622, 10.342], [5.665, 3.73, 8.285], [9.348, 1.107, 1.44], [7.675, 10.018, 3.437], [1.319, 8.626, 3.516]]}}, "run_times": ["a learned potential's quench at 7 K/ps in LAMMPS, 4 melts to a run, 4 runs (400 to 402 atoms): 3,915 to 5,135 s each on 4 vCPUs (AMD EPYC).", "a learned potential's quench of 6 small cells in LAMMPS (78 atoms): 195 s on 4 vCPUs (AMD EPYC).", "r²SCAN relaxation, 6 runs (78 to 83 atoms): 27 to 88 s each on 16 vCPUs (AMD EPYC, Intel Xeon).", "r²SCAN single point, 6 runs (78 to 83 atoms): 6 to 21 s each on 16 vCPUs (AMD EPYC, Intel Xeon).", "HSE06 single point, 6 runs (78 to 83 atoms): 17 to 38 s each on 16 vCPUs (AMD EPYC, Intel Xeon)."]}